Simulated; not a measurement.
{"formula": "Ti2CuBi3", "space_group": "P-4m2", "property": "plasma frequency and Fermi velocity", "method": {"name": "r²SCAN", "program": "The DFT code and BoltzTraP2 26.3.1", "known_error": "In our tests on 28 metals, its plasma frequencies missed the measured ones by 13% in the median and were mostly too high, most of all in the magnets Fe and FeSn, at 1.7 and 2.6 times the measured."}, "notes": ["BoltzTraP2 interpolated the bands from 1001 irreducible k-points. The sums over the Fermi surface are at 300 K, without spin–orbit coupling. The plasma frequency is Drude's, unscreened. All electrons are taken to have one mean free path λ, which isn't calculated. Correlations that make electrons heavier are left out.", "These are the figures of the magnetic order that is given, and can change much with that order."], "caution": "The crystal's structure or ground state is in some doubt; see the notes after the results.", "structure": {"cell": {"a": 3.91, "c": 8.504}, "sites": [["Ti", "2g", 0, 0.5, 0.2605], ["Cu", "1a", 0, 0, 0], ["Bi", "1b", 0.5, 0.5, 0], ["Bi", "2g", 0, 0.5, 0.6296]], "relaxed_in": "r²SCAN", "starting_structure": "a guess, made by putting other elements into a known structure and scaling its cell"}, "values": {"plasma_frequency_eV": 3.36, "rms_fermi_velocity_1e5_m_per_s": 3.72, "resistivity_times_mean_free_path_1e-16_ohm_m2": 18.1, "lowest_plasma_frequency_eV": 1.66, "highest_plasma_frequency_eV": 3.95, "resistivity_times_mean_free_path_along_best_axis_1e-16_ohm_m2": 13.5, "resistivity_times_mean_free_path_along_worst_axis_1e-16_ohm_m2": 56.6, "spin_polarisation_of_current_percent": -10}, "ground_state": {"method": "r²SCAN", "program": "dft", "energy_above_hull_meV_per_atom": 124, "magnetic_order": "ferromagnetic", "kind_of_order_is_decided_in_this_method": false}, "notes_on_the_results": {"notes": ["The plasma frequency is 3.95 eV in the ab plane and 1.66 along c, with a root mean square of 3.36.", "The resistivity times λ is 13.5 × 10⁻¹⁶ Ω m² in the ab plane and 56.6 along c, with a harmonic mean of 18.1.", "The mean plasma frequency is 2.26 eV for the majority spin and 2.50 eV for the minority spin, which add in squares. In these sums the two spins have 0.34 and 0.34 states per eV and atom, with root-mean-square velocities of 3.52 and 3.90 × 10⁵ m/s. With one relaxation time, the current's spin polarisation is 10%, in favour of the minority spin.", "The remaining notes are on the crystal's structure and ground state.", "The magnetic order is undecided, since the lowest states are too close to rank with confidence. DFT often gives a metal weak moments that the real one lacks, so this one's may not be real."]}, "run_times": {"this_property": ["r²SCAN single point with band energies, 7 runs (6 atoms, 800 k-points, spin-polarised): from 19 s (bands at 72 k-points) to 38 s (bands at 1,001 k-points) on 16 vCPUs (AMD EPYC), summing to 3.1 min.", "BoltzTraP2, band interpolation and Boltzmann transport, 4 runs (6 atoms, 9 bands): from 6 s (164 irreducible k-points) to 12 s (1,001 irreducible k-points) on 4 vCPUs (AMD EPYC), summing to 31 s.", "Together these used 51 vCPU-minutes."]}}